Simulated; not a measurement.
{"series": "Thermal ALD from Cu(P(CH3)3)(acac) and Al(CH3CH(CH2)CH3)3", "what_changes": "the film or its face", "about": "These values are gathered from the members' own records, and the series may have further members that aren't given here. A pair of members is compared in the methods that have both. The methods disagree on it if two put it in opposite orders, each by more than any stated margin, and it's otherwise too close to tell if one is within that margin. Signs are counted likewise. A percentage is null where the mean size is within the margin. Agreement between methods doesn't show that they're right.", "quantities": [{"quantity": "the lowest temperature at which the precursor by itself goes on depositing its metal, or a carbide, nitride, oxide or phosphide of it, in K", "methods_and_checks": ["Our own mean-field simulations of thermal ALD on one face of the film, every 25 °C from 50 to 650 °C, with rate constants from plane-wave DFT: rev-vdW-DF2's structures and vibrations, and each functional's single points. Doses are 10 Pa of the precursor for 2 s and 100 Pa of each co-reactant for 10 s. optB88-vdW is close kin to rev-vdW-DF2, and RPBE has no dispersion, which can give a molecule a false barrier to landing. The model has only the film's own surface and buries free carbon only where a quantity says so, so it can miss the decomposition that ends a real window. It assumes that by-products never return, so that an uphill cycle can run, that a dose of Si or B limits itself, and that just one layer of a compound film can react in a cycle, and mixes freely. It also assumes that H and a co-reactant's own species don't crowd the precursor's, though in DFT's layers they do. Many windows rest on that, so a note gives rev-vdW-DF2's value with shared crowding where it differs. Each cycle has its own list of steps, whose choice can change a carbon-bearing precursor's growth hundreds of times, and decide whether there is any. A full layer can jam, since a step's products need their whole size in it, which can give a false lack of growth. Growth can be very sensitive to those sizes: making one residue 7% smaller cut one cycle's a hundredfold, and giving fragments that differ only in H their own sizes, in place of one, moved some onsets by over 200 K, in several functionals alike. Growth counts as the film's where it's near its composition, the precursor doesn't go on depositing with its residues, and no one foreign solid stays favoured, with over one atom a nm² of its foreign elements on the face, through all the doses (in unlimited growth, the precursor's) of the last cycle, or of most of the last ones where they swing. One usually is after some dose, so a real film may be impure. Growth doesn't count as self-limited where a longer dose of the precursor, or of a co-reactant with Al or Zn, was found to raise the deposit steeply, to several layers. All four functionals put every checked deposition from a halide, a carbonyl or RuO4 too far uphill, by about half of its enthalpy's mean size, so a lack of growth, or etching, may be false even where they agree. This model missed our pass mark against published processes (70% of each outcome right, and temperatures within 50 K, better than guessing their median and 75% in order). So did an earlier version, whose cases guided its changes. It ran at its own doses, on flat faces, and is fitted to no case, but wasn't built blind to any. Growth counted, self-limited or not, at any temperature that the paper tried, unless one foreign solid stayed favoured. The figures are rev-vdW-DF2's. Its new cases are too few for a pass. Of 6 processes that grew the metal, it grew it in 3, but all of those are just old cases with one more dose. In 6 that grew an oxide or a nitride, it grew no metal, but nothing else either. For 7 precursors, its temperatures of decomposition were a mean 219 K from the published ones (42% of the absolute temperature; +162 K with its sign), or 120 K (23%; +40 K) if their carbon can become graphite, against 85 K for guessing their median. Many of the published ones are only upper bounds, and one is disputed. On the old cases, which are no test of the changes, it grew the metal in 19 of the 24 that did (RPBE in 4, and rev-vdW-DF2 in 2 if every adsorbate crowds every other), and wrongly in 3 of the 11 that didn't. It was off by 78 K (16%; +58 K) in 18 lowest reported temperatures of growth, against 47 K for guessing, and by 267 K (50%; +255 K) in 8 of decomposition, or 126 K (24%; +37 K) with graphite, against 86 K. Temperatures outside 50 to 650 °C count as those ends, and without graphite 9 of the 15 precursors didn't decompose below 650 °C. Most of the processes that grew the metal burn the ligands of Ru, Rh or Ir, and none confirms the model's growth from a chloride, or of a silicide or an aluminide. The model also missed our pass mark on published processes for Co, Cu, Ni, Pt, W and four nitrides, with no silicide or aluminide among them. They were listed beforehand, but the model was then changed after runs on closely related cycles, and a few weren't calculated. In rev-vdW-DF2 it grew the metal in 13 of 15 that did (7 if every adsorbate crowds every other, and 4 in RPBE), though two of those were only a Cu precursor's own decomposition. The count stayed at 13 until more of nitrogen's steps were added, which made it 14, but that came after these results had been seen, so the gain is no test. It grew the metal in just 2 of 12 more that had been set aside as poorer tests. It grew a conducting nitride in 2 of 10 that did, and only from 450 °C. Of 28 that gave an oxide, another nitride or nothing, it wrongly grew the conductor in 11 (4 with that crowding), and nothing in 14. With O₂ or O₃ as the only co-reactant, all 12 processes of Co, Cu, Ni and W really gave oxides, but it gave the metal in 7. It was off by a mean 122 K (23% of the absolute temperature; +89 K with its sign) in 11 lowest reported temperatures of growth, most of all on the nitrides, against 79 K for guessing their median. In 11 temperatures of decomposition, many only bounds and none on Cu or Ni, it was off by 264 K (51%; +264 K), or 135 K (26%; +84 K) with graphite, against 66 K. Those figures count as 650 °C the 2 that didn't grow below that, and the 7 that didn't decompose (1 with graphite)."], "members": [{"member": "η₂-CuAl(001)", "note": "No temperature can be given in rev-vdW-DF2, r²SCAN+rVV10 and optB88-vdW. Any metal from the precursor by itself grows at this compound face's rates, though it would soon cover the face, so such growth may be false. The precursor's carbon has no sink in the model's main runs, so any that stays shuts the face, and limits the growth by assumption. A lack of deposition by the precursor alone, or a window's upper end, is therefore no sign that it's stable. In the other limit, if its carbon can also become graphite with no barrier, which may be too easy, the precursor alone still stops up to 650 °C in rev-vdW-DF2. Other residues, or fragments that don't reach bare C, can still shut the face, so that is no sign of stability either. Near or below the simulated amounts of O*, DFT's layers rebuild the face or react, so their saturation is unsure, and a real face may go on reacting.", "RPBE": 898.0}, {"member": "θ-CuAl₂(001)", "note": "No temperature can be given in rev-vdW-DF2, r²SCAN+rVV10, optB88-vdW and RPBE. As the precursor lands, a ligand already lets go of much of its hold on the metal, so its binding includes that, and its first barriers aren't those of the whole molecule. Whether a search finds such a form is partly chance, and can make similar precursors' binding differ by over 2 eV. The precursor's carbon has no sink in the model's main runs, so any that stays shuts the face, and limits the growth by assumption. A lack of deposition by the precursor alone, or a window's upper end, is therefore no sign that it's stable. In the other limit, if its carbon can also become graphite with no barrier, which may be too easy, the precursor alone still stops up to 650 °C in rev-vdW-DF2. Other residues, or fragments that don't reach bare C, can still shut the face, so that is no sign of stability either. Near or below the simulated amounts of O*, DFT's layers rebuild the face or react, so their saturation is unsure, and a real face may go on reacting."}, {"member": "θ-CuAl₂(101)", "note": "With shared crowding, 923 K. Any metal from the precursor by itself grows at this compound face's rates, though it would soon cover the face, so such growth may be false. As the precursor lands, a ligand already lets go of much of its hold on the metal, so its binding includes that, and its first barriers aren't those of the whole molecule. Whether a search finds such a form is partly chance, and can make similar precursors' binding differ by over 2 eV. The precursor's carbon has no sink in the model's main runs, so any that stays shuts the face, and limits the growth by assumption. A lack of deposition by the precursor alone, or a window's upper end, is therefore no sign that it's stable. In the other limit, if its carbon can also become graphite with no barrier, which may be too easy, the precursor alone still stops up to 650 °C in rev-vdW-DF2. Other residues, or fragments that don't reach bare C, can still shut the face, so that is no sign of stability either. Near or below the simulated amounts of O*, DFT's layers rebuild the face or react, so their saturation is unsure, and a real face may go on reacting.", "rev-vdW-DF2": 848.0, "r²SCAN+rVV10": 923.0, "optB88-vdW": 873.0, "RPBE": 873.0}]}, {"quantity": "the lowest temperature at which one dose of the precursor by itself leaves a C atom a nm² in broken ligands, in K", "methods_and_checks": ["Our own mean-field simulations of thermal ALD on one face of the film, every 25 °C from 50 to 650 °C, with rate constants from plane-wave DFT: rev-vdW-DF2's structures and vibrations, and each functional's single points. Doses are 10 Pa of the precursor for 2 s and 100 Pa of each co-reactant for 10 s. optB88-vdW is close kin to rev-vdW-DF2, and RPBE has no dispersion, which can give a molecule a false barrier to landing. The model has only the film's own surface and buries free carbon only where a quantity says so, so it can miss the decomposition that ends a real window. It assumes that by-products never return, so that an uphill cycle can run, that a dose of Si or B limits itself, and that just one layer of a compound film can react in a cycle, and mixes freely. It also assumes that H and a co-reactant's own species don't crowd the precursor's, though in DFT's layers they do. Many windows rest on that, so a note gives rev-vdW-DF2's value with shared crowding where it differs. Each cycle has its own list of steps, whose choice can change a carbon-bearing precursor's growth hundreds of times, and decide whether there is any. A full layer can jam, since a step's products need their whole size in it, which can give a false lack of growth. Growth can be very sensitive to those sizes: making one residue 7% smaller cut one cycle's a hundredfold, and giving fragments that differ only in H their own sizes, in place of one, moved some onsets by over 200 K, in several functionals alike. Growth counts as the film's where it's near its composition, the precursor doesn't go on depositing with its residues, and no one foreign solid stays favoured, with over one atom a nm² of its foreign elements on the face, through all the doses (in unlimited growth, the precursor's) of the last cycle, or of most of the last ones where they swing. One usually is after some dose, so a real film may be impure. Growth doesn't count as self-limited where a longer dose of the precursor, or of a co-reactant with Al or Zn, was found to raise the deposit steeply, to several layers. All four functionals put every checked deposition from a halide, a carbonyl or RuO4 too far uphill, by about half of its enthalpy's mean size, so a lack of growth, or etching, may be false even where they agree. This model missed our pass mark against published processes (70% of each outcome right, and temperatures within 50 K, better than guessing their median and 75% in order). So did an earlier version, whose cases guided its changes. It ran at its own doses, on flat faces, and is fitted to no case, but wasn't built blind to any. Growth counted, self-limited or not, at any temperature that the paper tried, unless one foreign solid stayed favoured. The figures are rev-vdW-DF2's. Its new cases are too few for a pass. Of 6 processes that grew the metal, it grew it in 3, but all of those are just old cases with one more dose. In 6 that grew an oxide or a nitride, it grew no metal, but nothing else either. For 7 precursors, its temperatures of decomposition were a mean 219 K from the published ones (42% of the absolute temperature; +162 K with its sign), or 120 K (23%; +40 K) if their carbon can become graphite, against 85 K for guessing their median. Many of the published ones are only upper bounds, and one is disputed. On the old cases, which are no test of the changes, it grew the metal in 19 of the 24 that did (RPBE in 4, and rev-vdW-DF2 in 2 if every adsorbate crowds every other), and wrongly in 3 of the 11 that didn't. It was off by 78 K (16%; +58 K) in 18 lowest reported temperatures of growth, against 47 K for guessing, and by 267 K (50%; +255 K) in 8 of decomposition, or 126 K (24%; +37 K) with graphite, against 86 K. Temperatures outside 50 to 650 °C count as those ends, and without graphite 9 of the 15 precursors didn't decompose below 650 °C. Most of the processes that grew the metal burn the ligands of Ru, Rh or Ir, and none confirms the model's growth from a chloride, or of a silicide or an aluminide. The model also missed our pass mark on published processes for Co, Cu, Ni, Pt, W and four nitrides, with no silicide or aluminide among them. They were listed beforehand, but the model was then changed after runs on closely related cycles, and a few weren't calculated. In rev-vdW-DF2 it grew the metal in 13 of 15 that did (7 if every adsorbate crowds every other, and 4 in RPBE), though two of those were only a Cu precursor's own decomposition. The count stayed at 13 until more of nitrogen's steps were added, which made it 14, but that came after these results had been seen, so the gain is no test. It grew the metal in just 2 of 12 more that had been set aside as poorer tests. It grew a conducting nitride in 2 of 10 that did, and only from 450 °C. Of 28 that gave an oxide, another nitride or nothing, it wrongly grew the conductor in 11 (4 with that crowding), and nothing in 14. With O₂ or O₃ as the only co-reactant, all 12 processes of Co, Cu, Ni and W really gave oxides, but it gave the metal in 7. It was off by a mean 122 K (23% of the absolute temperature; +89 K with its sign) in 11 lowest reported temperatures of growth, most of all on the nitrides, against 79 K for guessing their median. In 11 temperatures of decomposition, many only bounds and none on Cu or Ni, it was off by 264 K (51%; +264 K), or 135 K (26%; +84 K) with graphite, against 66 K. Those figures count as 650 °C the 2 that didn't grow below that, and the 7 that didn't decompose (1 with graphite)."], "members": [{"member": "η₂-CuAl(001)", "note": "Perhaps lower in rev-vdW-DF2, r²SCAN+rVV10, optB88-vdW and RPBE. Any metal from the precursor by itself grows at this compound face's rates, though it would soon cover the face, so such growth may be false. The precursor's carbon has no sink in the model's main runs, so any that stays shuts the face, and limits the growth by assumption. A lack of deposition by the precursor alone, or a window's upper end, is therefore no sign that it's stable. In the other limit, if its carbon can also become graphite with no barrier, which may be too easy, the precursor alone still stops up to 650 °C in rev-vdW-DF2. Other residues, or fragments that don't reach bare C, can still shut the face, so that is no sign of stability either. Near or below the simulated amounts of O*, DFT's layers rebuild the face or react, so their saturation is unsure, and a real face may go on reacting.", "rev-vdW-DF2": 323.0, "r²SCAN+rVV10": 323.0, "optB88-vdW": 323.0, "RPBE": 323.0}, {"member": "θ-CuAl₂(001)", "note": "Perhaps lower in rev-vdW-DF2, r²SCAN+rVV10, optB88-vdW and RPBE. As the precursor lands, a ligand already lets go of much of its hold on the metal, so its binding includes that, and its first barriers aren't those of the whole molecule. Whether a search finds such a form is partly chance, and can make similar precursors' binding differ by over 2 eV. The precursor's carbon has no sink in the model's main runs, so any that stays shuts the face, and limits the growth by assumption. A lack of deposition by the precursor alone, or a window's upper end, is therefore no sign that it's stable. In the other limit, if its carbon can also become graphite with no barrier, which may be too easy, the precursor alone still stops up to 650 °C in rev-vdW-DF2. Other residues, or fragments that don't reach bare C, can still shut the face, so that is no sign of stability either. Near or below the simulated amounts of O*, DFT's layers rebuild the face or react, so their saturation is unsure, and a real face may go on reacting.", "rev-vdW-DF2": 323.0, "r²SCAN+rVV10": 323.0, "optB88-vdW": 323.0, "RPBE": 323.0}, {"member": "θ-CuAl₂(101)", "note": "Perhaps lower in rev-vdW-DF2, r²SCAN+rVV10 and optB88-vdW. Any metal from the precursor by itself grows at this compound face's rates, though it would soon cover the face, so such growth may be false. As the precursor lands, a ligand already lets go of much of its hold on the metal, so its binding includes that, and its first barriers aren't those of the whole molecule. Whether a search finds such a form is partly chance, and can make similar precursors' binding differ by over 2 eV. The precursor's carbon has no sink in the model's main runs, so any that stays shuts the face, and limits the growth by assumption. A lack of deposition by the precursor alone, or a window's upper end, is therefore no sign that it's stable. In the other limit, if its carbon can also become graphite with no barrier, which may be too easy, the precursor alone still stops up to 650 °C in rev-vdW-DF2. Other residues, or fragments that don't reach bare C, can still shut the face, so that is no sign of stability either. Near or below the simulated amounts of O*, DFT's layers rebuild the face or react, so their saturation is unsure, and a real face may go on reacting.", "rev-vdW-DF2": 323.0, "r²SCAN+rVV10": 323.0, "optB88-vdW": 323.0, "RPBE": 373.0}], "agreement": {"margin": 25.0, "all methods but RPBE": {"on_each_member's_sign": {"agree": 3, "disagree": 0}, "on_each_pair's_order": {"agree": 0, "disagree": 0, "too_close_to_tell": 3}}, "all methods": {"on_each_member's_sign": {"agree": 3, "disagree": 0}, "on_each_pair's_order": {"agree": 0, "disagree": 0, "too_close_to_tell": 3}}, "r²SCAN+rVV10 against rev-vdW-DF2": {"on_each_member's_sign": {"agree": 3, "disagree": 0}, "on_each_pair's_order": {"agree": 0, "disagree": 0, "too_close_to_tell": 3}, "mean_difference": 0.0, "mean_absolute_difference_as_percent_of_the_mean_size": 0.0, "mean_absolute_difference_in_changes_between_members_as_percent_of_their_mean_size": null}, "optB88-vdW against rev-vdW-DF2": {"on_each_member's_sign": {"agree": 3, "disagree": 0}, "on_each_pair's_order": {"agree": 0, "disagree": 0, "too_close_to_tell": 3}, "mean_difference": 0.0, "mean_absolute_difference_as_percent_of_the_mean_size": 0.0, "mean_absolute_difference_in_changes_between_members_as_percent_of_their_mean_size": null}, "RPBE against rev-vdW-DF2": {"on_each_member's_sign": {"agree": 3, "disagree": 0}, "on_each_pair's_order": {"agree": 0, "disagree": 0, "too_close_to_tell": 3}, "mean_difference": 16.7, "mean_absolute_difference_as_percent_of_the_mean_size": 5.2, "mean_absolute_difference_in_changes_between_members_as_percent_of_their_mean_size": null}}}, {"quantity": "the width of the film's window of self-limited growth up to 400 °C, in K (25 for each temperature in it)", "methods_and_checks": ["Our own mean-field simulations of thermal ALD on one face of the film, every 25 °C from 50 to 650 °C, with rate constants from plane-wave DFT: rev-vdW-DF2's structures and vibrations, and each functional's single points. Doses are 10 Pa of the precursor for 2 s and 100 Pa of each co-reactant for 10 s. optB88-vdW is close kin to rev-vdW-DF2, and RPBE has no dispersion, which can give a molecule a false barrier to landing. The model has only the film's own surface and buries free carbon only where a quantity says so, so it can miss the decomposition that ends a real window. It assumes that by-products never return, so that an uphill cycle can run, that a dose of Si or B limits itself, and that just one layer of a compound film can react in a cycle, and mixes freely. It also assumes that H and a co-reactant's own species don't crowd the precursor's, though in DFT's layers they do. Many windows rest on that, so a note gives rev-vdW-DF2's value with shared crowding where it differs. Each cycle has its own list of steps, whose choice can change a carbon-bearing precursor's growth hundreds of times, and decide whether there is any. A full layer can jam, since a step's products need their whole size in it, which can give a false lack of growth. Growth can be very sensitive to those sizes: making one residue 7% smaller cut one cycle's a hundredfold, and giving fragments that differ only in H their own sizes, in place of one, moved some onsets by over 200 K, in several functionals alike. Growth counts as the film's where it's near its composition, the precursor doesn't go on depositing with its residues, and no one foreign solid stays favoured, with over one atom a nm² of its foreign elements on the face, through all the doses (in unlimited growth, the precursor's) of the last cycle, or of most of the last ones where they swing. One usually is after some dose, so a real film may be impure. Growth doesn't count as self-limited where a longer dose of the precursor, or of a co-reactant with Al or Zn, was found to raise the deposit steeply, to several layers. All four functionals put every checked deposition from a halide, a carbonyl or RuO4 too far uphill, by about half of its enthalpy's mean size, so a lack of growth, or etching, may be false even where they agree. This model missed our pass mark against published processes (70% of each outcome right, and temperatures within 50 K, better than guessing their median and 75% in order). So did an earlier version, whose cases guided its changes. It ran at its own doses, on flat faces, and is fitted to no case, but wasn't built blind to any. Growth counted, self-limited or not, at any temperature that the paper tried, unless one foreign solid stayed favoured. The figures are rev-vdW-DF2's. Its new cases are too few for a pass. Of 6 processes that grew the metal, it grew it in 3, but all of those are just old cases with one more dose. In 6 that grew an oxide or a nitride, it grew no metal, but nothing else either. For 7 precursors, its temperatures of decomposition were a mean 219 K from the published ones (42% of the absolute temperature; +162 K with its sign), or 120 K (23%; +40 K) if their carbon can become graphite, against 85 K for guessing their median. Many of the published ones are only upper bounds, and one is disputed. On the old cases, which are no test of the changes, it grew the metal in 19 of the 24 that did (RPBE in 4, and rev-vdW-DF2 in 2 if every adsorbate crowds every other), and wrongly in 3 of the 11 that didn't. It was off by 78 K (16%; +58 K) in 18 lowest reported temperatures of growth, against 47 K for guessing, and by 267 K (50%; +255 K) in 8 of decomposition, or 126 K (24%; +37 K) with graphite, against 86 K. Temperatures outside 50 to 650 °C count as those ends, and without graphite 9 of the 15 precursors didn't decompose below 650 °C. Most of the processes that grew the metal burn the ligands of Ru, Rh or Ir, and none confirms the model's growth from a chloride, or of a silicide or an aluminide. The model also missed our pass mark on published processes for Co, Cu, Ni, Pt, W and four nitrides, with no silicide or aluminide among them. They were listed beforehand, but the model was then changed after runs on closely related cycles, and a few weren't calculated. In rev-vdW-DF2 it grew the metal in 13 of 15 that did (7 if every adsorbate crowds every other, and 4 in RPBE), though two of those were only a Cu precursor's own decomposition. The count stayed at 13 until more of nitrogen's steps were added, which made it 14, but that came after these results had been seen, so the gain is no test. It grew the metal in just 2 of 12 more that had been set aside as poorer tests. It grew a conducting nitride in 2 of 10 that did, and only from 450 °C. Of 28 that gave an oxide, another nitride or nothing, it wrongly grew the conductor in 11 (4 with that crowding), and nothing in 14. With O₂ or O₃ as the only co-reactant, all 12 processes of Co, Cu, Ni and W really gave oxides, but it gave the metal in 7. It was off by a mean 122 K (23% of the absolute temperature; +89 K with its sign) in 11 lowest reported temperatures of growth, most of all on the nitrides, against 79 K for guessing their median. In 11 temperatures of decomposition, many only bounds and none on Cu or Ni, it was off by 264 K (51%; +264 K), or 135 K (26%; +84 K) with graphite, against 66 K. Those figures count as 650 °C the 2 that didn't grow below that, and the 7 that didn't decompose (1 with graphite)."], "members": [{"member": "η₂-CuAl(001)", "note": "Any metal from the precursor by itself grows at this compound face's rates, though it would soon cover the face, so such growth may be false. The precursor's carbon has no sink in the model's main runs, so any that stays shuts the face, and limits the growth by assumption. A lack of deposition by the precursor alone, or a window's upper end, is therefore no sign that it's stable. In the other limit, if its carbon can also become graphite with no barrier, which may be too easy, the precursor alone still stops up to 650 °C in rev-vdW-DF2. Other residues, or fragments that don't reach bare C, can still shut the face, so that is no sign of stability either. At 250 °C in r²SCAN+rVV10 the cycles don't settle, but swing, and their mean is given. Such swings need the model's uniform layer, and may not be real. Near or below the simulated amounts of O*, DFT's layers rebuild the face or react, so their saturation is unsure, and a real face may go on reacting.", "rev-vdW-DF2": 0.0, "r²SCAN+rVV10": 0.0, "optB88-vdW": 0.0, "RPBE": 0.0}, {"member": "θ-CuAl₂(001)", "note": "As the precursor lands, a ligand already lets go of much of its hold on the metal, so its binding includes that, and its first barriers aren't those of the whole molecule. Whether a search finds such a form is partly chance, and can make similar precursors' binding differ by over 2 eV. The precursor's carbon has no sink in the model's main runs, so any that stays shuts the face, and limits the growth by assumption. A lack of deposition by the precursor alone, or a window's upper end, is therefore no sign that it's stable. In the other limit, if its carbon can also become graphite with no barrier, which may be too easy, the precursor alone still stops up to 650 °C in rev-vdW-DF2. Other residues, or fragments that don't reach bare C, can still shut the face, so that is no sign of stability either. Near or below the simulated amounts of O*, DFT's layers rebuild the face or react, so their saturation is unsure, and a real face may go on reacting.", "rev-vdW-DF2": 0.0, "r²SCAN+rVV10": 0.0, "optB88-vdW": 0.0, "RPBE": 0.0}, {"member": "θ-CuAl₂(101)", "note": "Any metal from the precursor by itself grows at this compound face's rates, though it would soon cover the face, so such growth may be false. As the precursor lands, a ligand already lets go of much of its hold on the metal, so its binding includes that, and its first barriers aren't those of the whole molecule. Whether a search finds such a form is partly chance, and can make similar precursors' binding differ by over 2 eV. The precursor's carbon has no sink in the model's main runs, so any that stays shuts the face, and limits the growth by assumption. A lack of deposition by the precursor alone, or a window's upper end, is therefore no sign that it's stable. In the other limit, if its carbon can also become graphite with no barrier, which may be too easy, the precursor alone still stops up to 650 °C in rev-vdW-DF2. Other residues, or fragments that don't reach bare C, can still shut the face, so that is no sign of stability either. At 300 °C in rev-vdW-DF2; 350 °C in optB88-vdW, where no growth is given, Cu starts to deposit within 200 more cycles, though perhaps not as the pure film. A functional was run so long at one temperature at most, so growth may start late at others too. At 325 °C in rev-vdW-DF2; 400 °C in r²SCAN+rVV10 the cycles don't settle, but swing, and their mean is given. Such swings need the model's uniform layer, and may not be real. Near or below the simulated amounts of O*, DFT's layers rebuild the face or react, so their saturation is unsure, and a real face may go on reacting.", "rev-vdW-DF2": 0.0, "r²SCAN+rVV10": 0.0, "optB88-vdW": 0.0, "RPBE": 0.0}], "agreement": {"margin": 25.0, "all methods but RPBE": {"on_each_member's_sign": {"agree": 0, "disagree": 0, "too_close_to_tell": 3}, "on_each_pair's_order": {"agree": 0, "disagree": 0, "too_close_to_tell": 3}}, "all methods": {"on_each_member's_sign": {"agree": 0, "disagree": 0, "too_close_to_tell": 3}, "on_each_pair's_order": {"agree": 0, "disagree": 0, "too_close_to_tell": 3}}, "r²SCAN+rVV10 against rev-vdW-DF2": {"on_each_member's_sign": {"agree": 0, "disagree": 0, "too_close_to_tell": 3}, "on_each_pair's_order": {"agree": 0, "disagree": 0, "too_close_to_tell": 3}, "mean_difference": 0.0, "mean_absolute_difference_as_percent_of_the_mean_size": null, "mean_absolute_difference_in_changes_between_members_as_percent_of_their_mean_size": null}, "optB88-vdW against rev-vdW-DF2": {"on_each_member's_sign": {"agree": 0, "disagree": 0, "too_close_to_tell": 3}, "on_each_pair's_order": {"agree": 0, "disagree": 0, "too_close_to_tell": 3}, "mean_difference": 0.0, "mean_absolute_difference_as_percent_of_the_mean_size": null, "mean_absolute_difference_in_changes_between_members_as_percent_of_their_mean_size": null}, "RPBE against rev-vdW-DF2": {"on_each_member's_sign": {"agree": 0, "disagree": 0, "too_close_to_tell": 3}, "on_each_pair's_order": {"agree": 0, "disagree": 0, "too_close_to_tell": 3}, "mean_difference": 0.0, "mean_absolute_difference_as_percent_of_the_mean_size": null, "mean_absolute_difference_in_changes_between_members_as_percent_of_their_mean_size": null}}}]}